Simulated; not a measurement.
{"series": "Pairs of P on a site of Si with a defect on a site of Si in β-Si3N4, at the charge -1", "what_changes": "the partner", "about": "These values are gathered from the members' own records, and the series may have further members that aren't given here. A pair of members is compared in the methods that have both. The methods disagree on it if two put it in opposite orders, each by more than any stated margin, and it's otherwise too close to tell if one is within that margin. Signs are counted likewise. A percentage is null where the mean size is within the margin. Agreement between methods doesn't show that they're right.", "quantities": [{"quantity": "the relaxation volume with the Fermi level tied to the valence band's edge, in Å³", "methods_and_checks": ["Plane-wave PAW DFT, from supercells' stresses, with each method on its own lattice. Against measurements, and as a share of their mean size, HSE06 missed the volumes of 12 dopants in Si, Ge, GaAs and diamond by 20% on average, the pressure shifts of 16 levels in Si, Ge, GaAs and InP by 19%, and the traceless dipoles of 6 defects in Si and diamond by 26%, with every clear sign right. Most of those levels' shifts are largely the band's own. No other host was checked, and so no oxide or nitride."], "members": [{"member": "C on a site of Si", "HSE06": -5.5, "DD-r²SCAN": -5.4, "r²SCAN": -5.1}, {"member": "Ge on a site of Si", "HSE06": 6.0, "DD-r²SCAN": 5.7, "r²SCAN": 6.2}, {"member": "Hf on a site of Si", "HSE06": 12.7, "DD-r²SCAN": 12.6, "r²SCAN": 12.9}, {"member": "Mg on a site of Si", "HSE06": 6.3, "DD-r²SCAN": 6.1, "r²SCAN": 6.4}], "agreement": {"margin": 0.7, "all methods": {"on_each_member's_sign": {"agree": 4, "disagree": 0}, "on_each_pair's_order": {"agree": 5, "disagree": 0, "too_close_to_tell": 1}}, "DD-r²SCAN against HSE06": {"on_each_member's_sign": {"agree": 4, "disagree": 0}, "on_each_pair's_order": {"agree": 5, "disagree": 0, "too_close_to_tell": 1}, "mean_difference": -0.125, "mean_absolute_difference_as_percent_of_the_mean_size": 2.3, "mean_absolute_difference_in_changes_between_members_as_percent_of_their_mean_size": 2.4}, "r²SCAN against HSE06": {"on_each_member's_sign": {"agree": 4, "disagree": 0}, "on_each_pair's_order": {"agree": 5, "disagree": 0, "too_close_to_tell": 1}, "mean_difference": 0.225, "mean_absolute_difference_as_percent_of_the_mean_size": 3.0, "mean_absolute_difference_in_changes_between_members_as_percent_of_their_mean_size": 1.6}}}]}